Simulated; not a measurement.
{"series": "Thermal ALD from Rh(C2H4)2Cp and H2", "what_changes": "the film or its face", "about": "These values are gathered from the members' own records, and the series may have further members that aren't given here. A pair of members is compared in the methods that have both. The methods disagree on it if two put it in opposite orders, each by more than any stated margin, and it's otherwise too close to tell if one is within that margin. Signs are counted likewise. A percentage is null where the mean size is within the margin. Agreement between methods doesn't show that they're right.", "quantities": [{"quantity": "the lowest temperature at which the film grows, limited or not, in K", "methods_and_checks": ["Our own mean-field simulations of thermal ALD on one face of the film, every 25 °C from 50 to 650 °C, with rate constants from plane-wave DFT: rev-vdW-DF2's structures and vibrations, and each functional's single points. Doses are 10 Pa of the precursor for 2 s and 100 Pa of each co-reactant for 10 s. optB88-vdW is close kin to rev-vdW-DF2, and RPBE has no dispersion, which can give a molecule a false barrier to landing. The model has only the film's own surface and buries free carbon only where a quantity says so, so it can miss the decomposition that ends a real window. It assumes that by-products never return, so that an uphill cycle can run, that a dose of Si or B limits itself, and that just one layer of a compound film can react in a cycle, and mixes freely. It also assumes that H and a co-reactant's own species don't crowd the precursor's, though in DFT's layers they do. Many windows rest on that, so a note gives rev-vdW-DF2's value with shared crowding where it differs. Each cycle has its own list of steps, whose choice can change a carbon-bearing precursor's growth hundreds of times, and decide whether there is any. A full layer can jam, since a step's products need their whole size in it, which can give a false lack of growth. Growth can be very sensitive to those sizes: making one residue 7% smaller cut one cycle's a hundredfold, and giving fragments that differ only in H their own sizes, in place of one, moved some onsets by over 200 K, in several functionals alike. Growth counts as the film's where it's near its composition, the precursor doesn't go on depositing with its residues, and no one foreign solid stays favoured, with over one atom a nm² of its foreign elements on the face, through all the doses (in unlimited growth, the precursor's) of the last cycle, or of most of the last ones where they swing. One usually is after some dose, so a real film may be impure. Growth doesn't count as self-limited where a longer dose of the precursor, or of a co-reactant with Al or Zn, was found to raise the deposit steeply, to several layers. All four functionals put every checked deposition from a halide, a carbonyl or RuO4 too far uphill, by about half of its enthalpy's mean size, so a lack of growth, or etching, may be false even where they agree. This model missed our pass mark against published processes (70% of each outcome right, and temperatures within 50 K, better than guessing their median and 75% in order). So did an earlier version, whose cases guided its changes. It ran at its own doses, on flat faces, and is fitted to no case, but wasn't built blind to any. Growth counted, self-limited or not, at any temperature that the paper tried, unless one foreign solid stayed favoured. The figures are rev-vdW-DF2's. Its new cases are too few for a pass. Of 6 processes that grew the metal, it grew it in 3, but all of those are just old cases with one more dose. In 6 that grew an oxide or a nitride, it grew no metal, but nothing else either. For 7 precursors, its temperatures of decomposition were a mean 219 K from the published ones (42% of the absolute temperature; +162 K with its sign), or 120 K (23%; +40 K) if their carbon can become graphite, against 85 K for guessing their median. Many of the published ones are only upper bounds, and one is disputed. On the old cases, which are no test of the changes, it grew the metal in 19 of the 24 that did (RPBE in 4, and rev-vdW-DF2 in 2 if every adsorbate crowds every other), and wrongly in 3 of the 11 that didn't. It was off by 78 K (16%; +58 K) in 18 lowest reported temperatures of growth, against 47 K for guessing, and by 267 K (50%; +255 K) in 8 of decomposition, or 126 K (24%; +37 K) with graphite, against 86 K. Temperatures outside 50 to 650 °C count as those ends, and without graphite 9 of the 15 precursors didn't decompose below 650 °C. Most of the processes that grew the metal burn the ligands of Ru, Rh or Ir, and none confirms the model's growth from a chloride, or of a silicide or an aluminide. The model also missed our pass mark on published processes for Co, Cu, Ni, Pt, W and four nitrides, with no silicide or aluminide among them. They were listed beforehand, but the model was then changed after runs on closely related cycles, and a few weren't calculated. In rev-vdW-DF2 it grew the metal in 13 of 15 that did (7 if every adsorbate crowds every other, and 4 in RPBE), though two of those were only a Cu precursor's own decomposition. The count stayed at 13 until more of nitrogen's steps were added, which made it 14, but that came after these results had been seen, so the gain is no test. It grew the metal in just 2 of 12 more that had been set aside as poorer tests. It grew a conducting nitride in 2 of 10 that did, and only from 450 °C. Of 28 that gave an oxide, another nitride or nothing, it wrongly grew the conductor in 11 (4 with that crowding), and nothing in 14. With O₂ or O₃ as the only co-reactant, all 12 processes of Co, Cu, Ni and W really gave oxides, but it gave the metal in 7. It was off by a mean 122 K (23% of the absolute temperature; +89 K with its sign) in 11 lowest reported temperatures of growth, most of all on the nitrides, against 79 K for guessing their median. In 11 temperatures of decomposition, many only bounds and none on Cu or Ni, it was off by 264 K (51%; +264 K), or 135 K (26%; +84 K) with graphite, against 66 K. Those figures count as 650 °C the 2 that didn't grow below that, and the 7 that didn't decompose (1 with graphite)."], "members": [{"member": "Rh(100)", "note": "None up to 923 K in optB88-vdW. Perhaps lower in RPBE. With shared crowding, 873 K. The cycles already deposit from 473 K in rev-vdW-DF2 (solid C) and 448 K in optB88-vdW (solid C), and only the favouring of that solid keeps this from counting. How much of it would form wasn't calculated. At 350 °C rev-vdW-DF2 favours solid C after Rh(C2H4)2Cp, by 0.82 eV an atom. The model keeps such atoms on top, for another dose to remove, so a real film may be less pure, or that solid. As the precursor lands, a ligand already lets go of much of its hold on the metal, so its binding includes that, and its first barriers aren't those of the whole molecule. Whether a search finds such a form is partly chance, and can make similar precursors' binding differ by over 2 eV. The precursor's carbon has no sink in the model's main runs, so any that stays shuts the face, and limits the growth by assumption. A lack of deposition by the precursor alone, or a window's upper end, is therefore no sign that it's stable. In the other limit, if its carbon can also become graphite with no barrier, which may be too easy, the precursor alone first goes on depositing at 225 °C in rev-vdW-DF2. Only bare C atoms and chains become graphite, so any other fragments can jam the face, and delay that by over 100 K.", "rev-vdW-DF2": 498.0, "r²SCAN+rVV10": 448.0, "RPBE": 323.0}, {"member": "Rh(111)", "note": "None up to 923 K in RPBE. With shared crowding, 598 K. The cycles already deposit from 498 K in rev-vdW-DF2 (solid C) and 473 K in optB88-vdW (solid C), and only the favouring of that solid keeps this from counting. How much of it would form wasn't calculated. At 350 °C rev-vdW-DF2 favours solid C after Rh(C2H4)2Cp, by 0.92 eV an atom. The model keeps such atoms on top, for another dose to remove, so a real film may be less pure, or that solid. The precursor's carbon has no sink in the model's main runs, so any that stays shuts the face, and limits the growth by assumption. A lack of deposition by the precursor alone, or a window's upper end, is therefore no sign that it's stable. In the other limit, if its carbon can also become graphite with no barrier, which may be too easy, the precursor alone first goes on depositing at 350 °C in rev-vdW-DF2. Only bare C atoms and chains become graphite, so any other fragments can jam the face, and delay that by over 100 K. At 200 °C in r²SCAN+rVV10 the cycles don't settle, but swing, and their mean is given. Such swings need the model's uniform layer, and may not be real.", "rev-vdW-DF2": 573.0, "r²SCAN+rVV10": 473.0, "optB88-vdW": 573.0}, {"member": "Rh(211)", "note": "Perhaps lower in RPBE. With shared crowding, none. The cycles already deposit from 523 K in rev-vdW-DF2 (solid C) and 523 K in optB88-vdW (solid C), and only the favouring of that solid keeps this from counting. How much of it would form wasn't calculated. At 350 °C rev-vdW-DF2 favours solid C after Rh(C2H4)2Cp, by 0.97 eV an atom. The model keeps such atoms on top, for another dose to remove, so a real film may be less pure, or that solid. In the model all sites are alike, and each fragment and top has the best place that was found, so on this face every site can act as the step's edge, and the terraces have no paths of their own. As the precursor lands, a ligand already lets go of much of its hold on the metal, so its binding includes that, and its first barriers aren't those of the whole molecule. Whether a search finds such a form is partly chance, and can make similar precursors' binding differ by over 2 eV. The precursor's carbon has no sink in the model's main runs, so any that stays shuts the face, and limits the growth by assumption. A lack of deposition by the precursor alone, or a window's upper end, is therefore no sign that it's stable. In the other limit, if its carbon can also become graphite with no barrier, which may be too easy, the precursor alone first goes on depositing at 325 °C in rev-vdW-DF2. Only bare C atoms and chains become graphite, so any other fragments can jam the face, and delay that by over 100 K. ", "rev-vdW-DF2": 573.0, "r²SCAN+rVV10": 548.0, "optB88-vdW": 573.0, "RPBE": 323.0}], "agreement": {"margin": 25.0, "all methods but RPBE": {"on_each_member's_sign": {"agree": 3, "disagree": 0}, "on_each_pair's_order": {"agree": 1, "disagree": 0, "too_close_to_tell": 2}}, "all methods": {"on_each_member's_sign": {"agree": 3, "disagree": 0}, "on_each_pair's_order": {"agree": 0, "disagree": 0, "too_close_to_tell": 3}}, "r²SCAN+rVV10 against rev-vdW-DF2": {"on_each_member's_sign": {"agree": 3, "disagree": 0}, "on_each_pair's_order": {"agree": 1, "disagree": 0, "too_close_to_tell": 2}, "mean_difference": -58.3, "mean_absolute_difference_as_percent_of_the_mean_size": 10.6, "mean_absolute_difference_in_changes_between_members_as_percent_of_their_mean_size": 100.0}, "optB88-vdW against rev-vdW-DF2": {"on_each_member's_sign": {"agree": 2, "disagree": 0}, "on_each_pair's_order": {"agree": 0, "disagree": 0, "too_close_to_tell": 1}, "mean_difference": 0.0, "mean_absolute_difference_as_percent_of_the_mean_size": 0.0, "mean_absolute_difference_in_changes_between_members_as_percent_of_their_mean_size": null}, "RPBE against rev-vdW-DF2": {"on_each_member's_sign": {"agree": 2, "disagree": 0}, "on_each_pair's_order": {"agree": 0, "disagree": 0, "too_close_to_tell": 1}, "mean_difference": -212.0, "mean_absolute_difference_as_percent_of_the_mean_size": 39.7, "mean_absolute_difference_in_changes_between_members_as_percent_of_their_mean_size": 100.0}}}, {"quantity": "the lowest temperature at which one dose of the precursor by itself leaves a C atom a nm² in broken ligands, in K", "methods_and_checks": ["Our own mean-field simulations of thermal ALD on one face of the film, every 25 °C from 50 to 650 °C, with rate constants from plane-wave DFT: rev-vdW-DF2's structures and vibrations, and each functional's single points. Doses are 10 Pa of the precursor for 2 s and 100 Pa of each co-reactant for 10 s. optB88-vdW is close kin to rev-vdW-DF2, and RPBE has no dispersion, which can give a molecule a false barrier to landing. The model has only the film's own surface and buries free carbon only where a quantity says so, so it can miss the decomposition that ends a real window. It assumes that by-products never return, so that an uphill cycle can run, that a dose of Si or B limits itself, and that just one layer of a compound film can react in a cycle, and mixes freely. It also assumes that H and a co-reactant's own species don't crowd the precursor's, though in DFT's layers they do. Many windows rest on that, so a note gives rev-vdW-DF2's value with shared crowding where it differs. Each cycle has its own list of steps, whose choice can change a carbon-bearing precursor's growth hundreds of times, and decide whether there is any. A full layer can jam, since a step's products need their whole size in it, which can give a false lack of growth. Growth can be very sensitive to those sizes: making one residue 7% smaller cut one cycle's a hundredfold, and giving fragments that differ only in H their own sizes, in place of one, moved some onsets by over 200 K, in several functionals alike. Growth counts as the film's where it's near its composition, the precursor doesn't go on depositing with its residues, and no one foreign solid stays favoured, with over one atom a nm² of its foreign elements on the face, through all the doses (in unlimited growth, the precursor's) of the last cycle, or of most of the last ones where they swing. One usually is after some dose, so a real film may be impure. Growth doesn't count as self-limited where a longer dose of the precursor, or of a co-reactant with Al or Zn, was found to raise the deposit steeply, to several layers. All four functionals put every checked deposition from a halide, a carbonyl or RuO4 too far uphill, by about half of its enthalpy's mean size, so a lack of growth, or etching, may be false even where they agree. This model missed our pass mark against published processes (70% of each outcome right, and temperatures within 50 K, better than guessing their median and 75% in order). So did an earlier version, whose cases guided its changes. It ran at its own doses, on flat faces, and is fitted to no case, but wasn't built blind to any. Growth counted, self-limited or not, at any temperature that the paper tried, unless one foreign solid stayed favoured. The figures are rev-vdW-DF2's. Its new cases are too few for a pass. Of 6 processes that grew the metal, it grew it in 3, but all of those are just old cases with one more dose. In 6 that grew an oxide or a nitride, it grew no metal, but nothing else either. For 7 precursors, its temperatures of decomposition were a mean 219 K from the published ones (42% of the absolute temperature; +162 K with its sign), or 120 K (23%; +40 K) if their carbon can become graphite, against 85 K for guessing their median. Many of the published ones are only upper bounds, and one is disputed. On the old cases, which are no test of the changes, it grew the metal in 19 of the 24 that did (RPBE in 4, and rev-vdW-DF2 in 2 if every adsorbate crowds every other), and wrongly in 3 of the 11 that didn't. It was off by 78 K (16%; +58 K) in 18 lowest reported temperatures of growth, against 47 K for guessing, and by 267 K (50%; +255 K) in 8 of decomposition, or 126 K (24%; +37 K) with graphite, against 86 K. Temperatures outside 50 to 650 °C count as those ends, and without graphite 9 of the 15 precursors didn't decompose below 650 °C. Most of the processes that grew the metal burn the ligands of Ru, Rh or Ir, and none confirms the model's growth from a chloride, or of a silicide or an aluminide. The model also missed our pass mark on published processes for Co, Cu, Ni, Pt, W and four nitrides, with no silicide or aluminide among them. They were listed beforehand, but the model was then changed after runs on closely related cycles, and a few weren't calculated. In rev-vdW-DF2 it grew the metal in 13 of 15 that did (7 if every adsorbate crowds every other, and 4 in RPBE), though two of those were only a Cu precursor's own decomposition. The count stayed at 13 until more of nitrogen's steps were added, which made it 14, but that came after these results had been seen, so the gain is no test. It grew the metal in just 2 of 12 more that had been set aside as poorer tests. It grew a conducting nitride in 2 of 10 that did, and only from 450 °C. Of 28 that gave an oxide, another nitride or nothing, it wrongly grew the conductor in 11 (4 with that crowding), and nothing in 14. With O₂ or O₃ as the only co-reactant, all 12 processes of Co, Cu, Ni and W really gave oxides, but it gave the metal in 7. It was off by a mean 122 K (23% of the absolute temperature; +89 K with its sign) in 11 lowest reported temperatures of growth, most of all on the nitrides, against 79 K for guessing their median. In 11 temperatures of decomposition, many only bounds and none on Cu or Ni, it was off by 264 K (51%; +264 K), or 135 K (26%; +84 K) with graphite, against 66 K. Those figures count as 650 °C the 2 that didn't grow below that, and the 7 that didn't decompose (1 with graphite)."], "members": [{"member": "Rh(100)", "note": "Perhaps lower in rev-vdW-DF2, r²SCAN+rVV10 and optB88-vdW. As the precursor lands, a ligand already lets go of much of its hold on the metal, so its binding includes that, and its first barriers aren't those of the whole molecule. Whether a search finds such a form is partly chance, and can make similar precursors' binding differ by over 2 eV. The precursor's carbon has no sink in the model's main runs, so any that stays shuts the face, and limits the growth by assumption. A lack of deposition by the precursor alone, or a window's upper end, is therefore no sign that it's stable. In the other limit, if its carbon can also become graphite with no barrier, which may be too easy, the precursor alone first goes on depositing at 225 °C in rev-vdW-DF2. Only bare C atoms and chains become graphite, so any other fragments can jam the face, and delay that by over 100 K.", "rev-vdW-DF2": 323.0, "r²SCAN+rVV10": 323.0, "optB88-vdW": 323.0, "RPBE": 373.0}, {"member": "Rh(111)", "note": "None up to 923 K in RPBE. Perhaps lower in rev-vdW-DF2, r²SCAN+rVV10 and optB88-vdW. The precursor's carbon has no sink in the model's main runs, so any that stays shuts the face, and limits the growth by assumption. A lack of deposition by the precursor alone, or a window's upper end, is therefore no sign that it's stable. In the other limit, if its carbon can also become graphite with no barrier, which may be too easy, the precursor alone first goes on depositing at 350 °C in rev-vdW-DF2. Only bare C atoms and chains become graphite, so any other fragments can jam the face, and delay that by over 100 K.", "rev-vdW-DF2": 323.0, "r²SCAN+rVV10": 323.0, "optB88-vdW": 323.0}, {"member": "Rh(211)", "note": "Perhaps lower in rev-vdW-DF2, r²SCAN+rVV10, optB88-vdW and RPBE. In the model all sites are alike, and each fragment and top has the best place that was found, so on this face every site can act as the step's edge, and the terraces have no paths of their own. As the precursor lands, a ligand already lets go of much of its hold on the metal, so its binding includes that, and its first barriers aren't those of the whole molecule. Whether a search finds such a form is partly chance, and can make similar precursors' binding differ by over 2 eV. The precursor's carbon has no sink in the model's main runs, so any that stays shuts the face, and limits the growth by assumption. A lack of deposition by the precursor alone, or a window's upper end, is therefore no sign that it's stable. In the other limit, if its carbon can also become graphite with no barrier, which may be too easy, the precursor alone first goes on depositing at 325 °C in rev-vdW-DF2. Only bare C atoms and chains become graphite, so any other fragments can jam the face, and delay that by over 100 K.", "rev-vdW-DF2": 323.0, "r²SCAN+rVV10": 323.0, "optB88-vdW": 323.0, "RPBE": 323.0}], "agreement": {"margin": 25.0, "all methods but RPBE": {"on_each_member's_sign": {"agree": 3, "disagree": 0}, "on_each_pair's_order": {"agree": 0, "disagree": 0, "too_close_to_tell": 3}}, "all methods": {"on_each_member's_sign": {"agree": 3, "disagree": 0}, "on_each_pair's_order": {"agree": 0, "disagree": 0, "too_close_to_tell": 3}}, "r²SCAN+rVV10 against rev-vdW-DF2": {"on_each_member's_sign": {"agree": 3, "disagree": 0}, "on_each_pair's_order": {"agree": 0, "disagree": 0, "too_close_to_tell": 3}, "mean_difference": 0.0, "mean_absolute_difference_as_percent_of_the_mean_size": 0.0, "mean_absolute_difference_in_changes_between_members_as_percent_of_their_mean_size": null}, "optB88-vdW against rev-vdW-DF2": {"on_each_member's_sign": {"agree": 3, "disagree": 0}, "on_each_pair's_order": {"agree": 0, "disagree": 0, "too_close_to_tell": 3}, "mean_difference": 0.0, "mean_absolute_difference_as_percent_of_the_mean_size": 0.0, "mean_absolute_difference_in_changes_between_members_as_percent_of_their_mean_size": null}, "RPBE against rev-vdW-DF2": {"on_each_member's_sign": {"agree": 2, "disagree": 0}, "on_each_pair's_order": {"agree": 0, "disagree": 0, "too_close_to_tell": 1}, "mean_difference": 25.0, "mean_absolute_difference_as_percent_of_the_mean_size": 7.7, "mean_absolute_difference_in_changes_between_members_as_percent_of_their_mean_size": null}}}, {"quantity": "the lowest temperature at which the precursor by itself goes on depositing if its carbon can also become graphite with no barrier, in K", "methods_and_checks": ["Our own mean-field simulations of thermal ALD on one face of the film, every 25 °C from 50 to 650 °C, with rate constants from plane-wave DFT: rev-vdW-DF2's structures and vibrations, and each functional's single points. Doses are 10 Pa of the precursor for 2 s and 100 Pa of each co-reactant for 10 s. optB88-vdW is close kin to rev-vdW-DF2, and RPBE has no dispersion, which can give a molecule a false barrier to landing. The model has only the film's own surface and buries free carbon only where a quantity says so, so it can miss the decomposition that ends a real window. It assumes that by-products never return, so that an uphill cycle can run, that a dose of Si or B limits itself, and that just one layer of a compound film can react in a cycle, and mixes freely. It also assumes that H and a co-reactant's own species don't crowd the precursor's, though in DFT's layers they do. Many windows rest on that, so a note gives rev-vdW-DF2's value with shared crowding where it differs. Each cycle has its own list of steps, whose choice can change a carbon-bearing precursor's growth hundreds of times, and decide whether there is any. A full layer can jam, since a step's products need their whole size in it, which can give a false lack of growth. Growth can be very sensitive to those sizes: making one residue 7% smaller cut one cycle's a hundredfold, and giving fragments that differ only in H their own sizes, in place of one, moved some onsets by over 200 K, in several functionals alike. Growth counts as the film's where it's near its composition, the precursor doesn't go on depositing with its residues, and no one foreign solid stays favoured, with over one atom a nm² of its foreign elements on the face, through all the doses (in unlimited growth, the precursor's) of the last cycle, or of most of the last ones where they swing. One usually is after some dose, so a real film may be impure. Growth doesn't count as self-limited where a longer dose of the precursor, or of a co-reactant with Al or Zn, was found to raise the deposit steeply, to several layers. All four functionals put every checked deposition from a halide, a carbonyl or RuO4 too far uphill, by about half of its enthalpy's mean size, so a lack of growth, or etching, may be false even where they agree. This model missed our pass mark against published processes (70% of each outcome right, and temperatures within 50 K, better than guessing their median and 75% in order). So did an earlier version, whose cases guided its changes. It ran at its own doses, on flat faces, and is fitted to no case, but wasn't built blind to any. Growth counted, self-limited or not, at any temperature that the paper tried, unless one foreign solid stayed favoured. The figures are rev-vdW-DF2's. Its new cases are too few for a pass. Of 6 processes that grew the metal, it grew it in 3, but all of those are just old cases with one more dose. In 6 that grew an oxide or a nitride, it grew no metal, but nothing else either. For 7 precursors, its temperatures of decomposition were a mean 219 K from the published ones (42% of the absolute temperature; +162 K with its sign), or 120 K (23%; +40 K) if their carbon can become graphite, against 85 K for guessing their median. Many of the published ones are only upper bounds, and one is disputed. On the old cases, which are no test of the changes, it grew the metal in 19 of the 24 that did (RPBE in 4, and rev-vdW-DF2 in 2 if every adsorbate crowds every other), and wrongly in 3 of the 11 that didn't. It was off by 78 K (16%; +58 K) in 18 lowest reported temperatures of growth, against 47 K for guessing, and by 267 K (50%; +255 K) in 8 of decomposition, or 126 K (24%; +37 K) with graphite, against 86 K. Temperatures outside 50 to 650 °C count as those ends, and without graphite 9 of the 15 precursors didn't decompose below 650 °C. Most of the processes that grew the metal burn the ligands of Ru, Rh or Ir, and none confirms the model's growth from a chloride, or of a silicide or an aluminide. The model also missed our pass mark on published processes for Co, Cu, Ni, Pt, W and four nitrides, with no silicide or aluminide among them. They were listed beforehand, but the model was then changed after runs on closely related cycles, and a few weren't calculated. In rev-vdW-DF2 it grew the metal in 13 of 15 that did (7 if every adsorbate crowds every other, and 4 in RPBE), though two of those were only a Cu precursor's own decomposition. The count stayed at 13 until more of nitrogen's steps were added, which made it 14, but that came after these results had been seen, so the gain is no test. It grew the metal in just 2 of 12 more that had been set aside as poorer tests. It grew a conducting nitride in 2 of 10 that did, and only from 450 °C. Of 28 that gave an oxide, another nitride or nothing, it wrongly grew the conductor in 11 (4 with that crowding), and nothing in 14. With O₂ or O₃ as the only co-reactant, all 12 processes of Co, Cu, Ni and W really gave oxides, but it gave the metal in 7. It was off by a mean 122 K (23% of the absolute temperature; +89 K with its sign) in 11 lowest reported temperatures of growth, most of all on the nitrides, against 79 K for guessing their median. In 11 temperatures of decomposition, many only bounds and none on Cu or Ni, it was off by 264 K (51%; +264 K), or 135 K (26%; +84 K) with graphite, against 66 K. Those figures count as 650 °C the 2 that didn't grow below that, and the 7 that didn't decompose (1 with graphite)."], "members": [{"member": "Rh(100)", "note": "With shared crowding, 473 K. As the precursor lands, a ligand already lets go of much of its hold on the metal, so its binding includes that, and its first barriers aren't those of the whole molecule. Whether a search finds such a form is partly chance, and can make similar precursors' binding differ by over 2 eV. The precursor's carbon has no sink in the model's main runs, so any that stays shuts the face, and limits the growth by assumption. A lack of deposition by the precursor alone, or a window's upper end, is therefore no sign that it's stable. In the other limit, if its carbon can also become graphite with no barrier, which may be too easy, the precursor alone first goes on depositing at 225 °C in rev-vdW-DF2. Only bare C atoms and chains become graphite, so any other fragments can jam the face, and delay that by over 100 K.", "rev-vdW-DF2": 498.0, "r²SCAN+rVV10": 523.0, "optB88-vdW": 448.0, "RPBE": 473.0}, {"member": "Rh(111)", "note": "No temperature can be given in RPBE. The precursor's carbon has no sink in the model's main runs, so any that stays shuts the face, and limits the growth by assumption. A lack of deposition by the precursor alone, or a window's upper end, is therefore no sign that it's stable. In the other limit, if its carbon can also become graphite with no barrier, which may be too easy, the precursor alone first goes on depositing at 350 °C in rev-vdW-DF2. Only bare C atoms and chains become graphite, so any other fragments can jam the face, and delay that by over 100 K.", "rev-vdW-DF2": 623.0, "r²SCAN+rVV10": 648.0, "optB88-vdW": 648.0}, {"member": "Rh(211)", "note": "With shared crowding, 473 K. In the model all sites are alike, and each fragment and top has the best place that was found, so on this face every site can act as the step's edge, and the terraces have no paths of their own. As the precursor lands, a ligand already lets go of much of its hold on the metal, so its binding includes that, and its first barriers aren't those of the whole molecule. Whether a search finds such a form is partly chance, and can make similar precursors' binding differ by over 2 eV. The precursor's carbon has no sink in the model's main runs, so any that stays shuts the face, and limits the growth by assumption. A lack of deposition by the precursor alone, or a window's upper end, is therefore no sign that it's stable. In the other limit, if its carbon can also become graphite with no barrier, which may be too easy, the precursor alone first goes on depositing at 325 °C in rev-vdW-DF2. Only bare C atoms and chains become graphite, so any other fragments can jam the face, and delay that by over 100 K.", "rev-vdW-DF2": 598.0, "r²SCAN+rVV10": 648.0, "optB88-vdW": 623.0, "RPBE": 448.0}], "agreement": {"margin": 25.0, "all methods but RPBE": {"on_each_member's_sign": {"agree": 3, "disagree": 0}, "on_each_pair's_order": {"agree": 2, "disagree": 0, "too_close_to_tell": 1}}, "all methods": {"on_each_member's_sign": {"agree": 3, "disagree": 0}, "on_each_pair's_order": {"agree": 1, "disagree": 0, "too_close_to_tell": 2}}, "r²SCAN+rVV10 against rev-vdW-DF2": {"on_each_member's_sign": {"agree": 3, "disagree": 0}, "on_each_pair's_order": {"agree": 2, "disagree": 0, "too_close_to_tell": 1}, "mean_difference": 33.3, "mean_absolute_difference_as_percent_of_the_mean_size": 5.8, "mean_absolute_difference_in_changes_between_members_as_percent_of_their_mean_size": 20.0}, "optB88-vdW against rev-vdW-DF2": {"on_each_member's_sign": {"agree": 3, "disagree": 0}, "on_each_pair's_order": {"agree": 2, "disagree": 0, "too_close_to_tell": 1}, "mean_difference": 0.0, "mean_absolute_difference_as_percent_of_the_mean_size": 5.8, "mean_absolute_difference_in_changes_between_members_as_percent_of_their_mean_size": 60.0}, "RPBE against rev-vdW-DF2": {"on_each_member's_sign": {"agree": 2, "disagree": 0}, "on_each_pair's_order": {"agree": 0, "disagree": 0, "too_close_to_tell": 1}, "mean_difference": -87.5, "mean_absolute_difference_as_percent_of_the_mean_size": 16.0, "mean_absolute_difference_in_changes_between_members_as_percent_of_their_mean_size": 125.0}}}, {"quantity": "the width of the film's window of self-limited growth up to 400 °C, in K (25 for each temperature in it)", "methods_and_checks": ["Our own mean-field simulations of thermal ALD on one face of the film, every 25 °C from 50 to 650 °C, with rate constants from plane-wave DFT: rev-vdW-DF2's structures and vibrations, and each functional's single points. Doses are 10 Pa of the precursor for 2 s and 100 Pa of each co-reactant for 10 s. optB88-vdW is close kin to rev-vdW-DF2, and RPBE has no dispersion, which can give a molecule a false barrier to landing. The model has only the film's own surface and buries free carbon only where a quantity says so, so it can miss the decomposition that ends a real window. It assumes that by-products never return, so that an uphill cycle can run, that a dose of Si or B limits itself, and that just one layer of a compound film can react in a cycle, and mixes freely. It also assumes that H and a co-reactant's own species don't crowd the precursor's, though in DFT's layers they do. Many windows rest on that, so a note gives rev-vdW-DF2's value with shared crowding where it differs. Each cycle has its own list of steps, whose choice can change a carbon-bearing precursor's growth hundreds of times, and decide whether there is any. A full layer can jam, since a step's products need their whole size in it, which can give a false lack of growth. Growth can be very sensitive to those sizes: making one residue 7% smaller cut one cycle's a hundredfold, and giving fragments that differ only in H their own sizes, in place of one, moved some onsets by over 200 K, in several functionals alike. Growth counts as the film's where it's near its composition, the precursor doesn't go on depositing with its residues, and no one foreign solid stays favoured, with over one atom a nm² of its foreign elements on the face, through all the doses (in unlimited growth, the precursor's) of the last cycle, or of most of the last ones where they swing. One usually is after some dose, so a real film may be impure. Growth doesn't count as self-limited where a longer dose of the precursor, or of a co-reactant with Al or Zn, was found to raise the deposit steeply, to several layers. All four functionals put every checked deposition from a halide, a carbonyl or RuO4 too far uphill, by about half of its enthalpy's mean size, so a lack of growth, or etching, may be false even where they agree. This model missed our pass mark against published processes (70% of each outcome right, and temperatures within 50 K, better than guessing their median and 75% in order). So did an earlier version, whose cases guided its changes. It ran at its own doses, on flat faces, and is fitted to no case, but wasn't built blind to any. Growth counted, self-limited or not, at any temperature that the paper tried, unless one foreign solid stayed favoured. The figures are rev-vdW-DF2's. Its new cases are too few for a pass. Of 6 processes that grew the metal, it grew it in 3, but all of those are just old cases with one more dose. In 6 that grew an oxide or a nitride, it grew no metal, but nothing else either. For 7 precursors, its temperatures of decomposition were a mean 219 K from the published ones (42% of the absolute temperature; +162 K with its sign), or 120 K (23%; +40 K) if their carbon can become graphite, against 85 K for guessing their median. Many of the published ones are only upper bounds, and one is disputed. On the old cases, which are no test of the changes, it grew the metal in 19 of the 24 that did (RPBE in 4, and rev-vdW-DF2 in 2 if every adsorbate crowds every other), and wrongly in 3 of the 11 that didn't. It was off by 78 K (16%; +58 K) in 18 lowest reported temperatures of growth, against 47 K for guessing, and by 267 K (50%; +255 K) in 8 of decomposition, or 126 K (24%; +37 K) with graphite, against 86 K. Temperatures outside 50 to 650 °C count as those ends, and without graphite 9 of the 15 precursors didn't decompose below 650 °C. Most of the processes that grew the metal burn the ligands of Ru, Rh or Ir, and none confirms the model's growth from a chloride, or of a silicide or an aluminide. The model also missed our pass mark on published processes for Co, Cu, Ni, Pt, W and four nitrides, with no silicide or aluminide among them. They were listed beforehand, but the model was then changed after runs on closely related cycles, and a few weren't calculated. In rev-vdW-DF2 it grew the metal in 13 of 15 that did (7 if every adsorbate crowds every other, and 4 in RPBE), though two of those were only a Cu precursor's own decomposition. The count stayed at 13 until more of nitrogen's steps were added, which made it 14, but that came after these results had been seen, so the gain is no test. It grew the metal in just 2 of 12 more that had been set aside as poorer tests. It grew a conducting nitride in 2 of 10 that did, and only from 450 °C. Of 28 that gave an oxide, another nitride or nothing, it wrongly grew the conductor in 11 (4 with that crowding), and nothing in 14. With O₂ or O₃ as the only co-reactant, all 12 processes of Co, Cu, Ni and W really gave oxides, but it gave the metal in 7. It was off by a mean 122 K (23% of the absolute temperature; +89 K with its sign) in 11 lowest reported temperatures of growth, most of all on the nitrides, against 79 K for guessing their median. In 11 temperatures of decomposition, many only bounds and none on Cu or Ni, it was off by 264 K (51%; +264 K), or 135 K (26%; +84 K) with graphite, against 66 K. Those figures count as 650 °C the 2 that didn't grow below that, and the 7 that didn't decompose (1 with graphite)."], "members": [{"member": "Rh(100)", "note": "With shared crowding, 0 K. The precursor's own deposition leaves 25 K of rev-vdW-DF2's window if its carbon can also become graphite with no barrier. At 350 °C rev-vdW-DF2 favours solid C after Rh(C2H4)2Cp, by 0.82 eV an atom. The model keeps such atoms on top, for another dose to remove, so a real film may be less pure, or that solid. As the precursor lands, a ligand already lets go of much of its hold on the metal, so its binding includes that, and its first barriers aren't those of the whole molecule. Whether a search finds such a form is partly chance, and can make similar precursors' binding differ by over 2 eV. The precursor's carbon has no sink in the model's main runs, so any that stays shuts the face, and limits the growth by assumption. A lack of deposition by the precursor alone, or a window's upper end, is therefore no sign that it's stable. In the other limit, if its carbon can also become graphite with no barrier, which may be too easy, the precursor alone first goes on depositing at 225 °C in rev-vdW-DF2. Only bare C atoms and chains become graphite, so any other fragments can jam the face, and delay that by over 100 K.", "rev-vdW-DF2": 150.0, "r²SCAN+rVV10": 250.0, "optB88-vdW": 0.0, "RPBE": 50.0}, {"member": "Rh(111)", "note": "With shared crowding, 100 K. The precursor's own deposition leaves 75 K of rev-vdW-DF2's window if its carbon can also become graphite with no barrier. At 350 °C rev-vdW-DF2 favours solid C after Rh(C2H4)2Cp, by 0.92 eV an atom. The model keeps such atoms on top, for another dose to remove, so a real film may be less pure, or that solid. The precursor's carbon has no sink in the model's main runs, so any that stays shuts the face, and limits the growth by assumption. A lack of deposition by the precursor alone, or a window's upper end, is therefore no sign that it's stable. In the other limit, if its carbon can also become graphite with no barrier, which may be too easy, the precursor alone first goes on depositing at 350 °C in rev-vdW-DF2. Only bare C atoms and chains become graphite, so any other fragments can jam the face, and delay that by over 100 K. At 200 °C in r²SCAN+rVV10 the cycles don't settle, but swing, and their mean is given. Such swings need the model's uniform layer, and may not be real.", "rev-vdW-DF2": 125.0, "r²SCAN+rVV10": 225.0, "optB88-vdW": 125.0, "RPBE": 0.0}, {"member": "Rh(211)", "note": "With shared crowding, 0 K. The precursor's own deposition leaves 25 K of rev-vdW-DF2's window if its carbon can also become graphite with no barrier. At 350 °C rev-vdW-DF2 favours solid C after Rh(C2H4)2Cp, by 0.97 eV an atom. The model keeps such atoms on top, for another dose to remove, so a real film may be less pure, or that solid. In the model all sites are alike, and each fragment and top has the best place that was found, so on this face every site can act as the step's edge, and the terraces have no paths of their own. As the precursor lands, a ligand already lets go of much of its hold on the metal, so its binding includes that, and its first barriers aren't those of the whole molecule. Whether a search finds such a form is partly chance, and can make similar precursors' binding differ by over 2 eV. The precursor's carbon has no sink in the model's main runs, so any that stays shuts the face, and limits the growth by assumption. A lack of deposition by the precursor alone, or a window's upper end, is therefore no sign that it's stable. In the other limit, if its carbon can also become graphite with no barrier, which may be too easy, the precursor alone first goes on depositing at 325 °C in rev-vdW-DF2. Only bare C atoms and chains become graphite, so any other fragments can jam the face, and delay that by over 100 K. ", "rev-vdW-DF2": 125.0, "r²SCAN+rVV10": 150.0, "optB88-vdW": 125.0, "RPBE": 300.0}], "agreement": {"margin": 25.0, "all methods but RPBE": {"on_each_member's_sign": {"agree": 2, "disagree": 0, "too_close_to_tell": 1}, "on_each_pair's_order": {"agree": 0, "disagree": 1, "too_close_to_tell": 2}}, "all methods": {"on_each_member's_sign": {"agree": 1, "disagree": 0, "too_close_to_tell": 2}, "on_each_pair's_order": {"agree": 0, "disagree": 3}}, "r²SCAN+rVV10 against rev-vdW-DF2": {"on_each_member's_sign": {"agree": 3, "disagree": 0}, "on_each_pair's_order": {"agree": 0, "disagree": 0, "too_close_to_tell": 3}, "mean_difference": 75.0, "mean_absolute_difference_as_percent_of_the_mean_size": 56.2, "mean_absolute_difference_in_changes_between_members_as_percent_of_their_mean_size": null}, "optB88-vdW against rev-vdW-DF2": {"on_each_member's_sign": {"agree": 2, "disagree": 0, "too_close_to_tell": 1}, "on_each_pair's_order": {"agree": 0, "disagree": 0, "too_close_to_tell": 3}, "mean_difference": -50.0, "mean_absolute_difference_as_percent_of_the_mean_size": 37.5, "mean_absolute_difference_in_changes_between_members_as_percent_of_their_mean_size": null}, "RPBE against rev-vdW-DF2": {"on_each_member's_sign": {"agree": 2, "disagree": 0, "too_close_to_tell": 1}, "on_each_pair's_order": {"agree": 0, "disagree": 0, "too_close_to_tell": 3}, "mean_difference": -16.7, "mean_absolute_difference_as_percent_of_the_mean_size": 100.0, "mean_absolute_difference_in_changes_between_members_as_percent_of_their_mean_size": null}}}]}